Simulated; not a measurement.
{"material": "Cmcm SrSn(111) on Pm-3m SrTiO₃(110)", "family": "metals on semiconductors and insulators", "design": {"substrate": "SrTiO3", "film": "SrSn", "fit": 1}, "method": "One abrupt interface between two stoichiometric slabs in vacuum, at 0 K, with the film strained to the substrate. Indices are on the axes of each space group's standard setting. Each crystal was relaxed beforehand in r²SCAN+rVV10 in VASP. The learned potential PET-MAD ranked its faces and endings, and with D3 chose the arrangement, and but for magnetic metals and some other magnets set the film's thinning and inner displacements and each slab's far face, which DFT holds as they are. r²SCAN+rVV10 in our DFT code (PAW, 480 eV, dipole correction) relaxed up to 6 Å on each side of the interface, and the same atoms of each slab alone, for up to three pairs of endings. The values are those of the pair with the highest work of separation less the cost of its two cuts, which is the potential's less what the bare slabs gain in DFT. Band edges are those of the unstrained bulk crystals in HSE06, plus any spin–orbit shift from r²SCAN in VASP, lined up by the atoms' potentials in each slab's middle, and followed to the interface along any field there.", "check_against_measurements": {"summary": "The barriers were compared with published measurements on 249 pairs, whatever face was measured and with a pair's two barriers related by its measured gap, and were 0.45 eV off for electrons and 0.53 for holes (root mean square), with the largest misses on wide gaps. Their differences between two substrates under one metal beat predicting none, though for electrons only narrowly without the gaps of over 5 eV, but those between two metals on one substrate didn't: they were 0.44 eV off against 0.38, though 70% of those measured at 0.2 eV or more had the right sign. The works were compared with those of 62 pairs, mostly from liquid drops on ceramics or glass and then raised by 28% (the median by which the solid metals' calculated surface energies exceed their liquids' measured surface tensions), and were 0.76 J/m² too high on average, most of all on nitrides, SiC and diamond, and their differences were worse than predicting none (1.04 against 0.54 J/m²). The dipole is unchecked. Where two metals' barriers were calculated to differ by 0.65 eV or more, the measured difference was typically a third of that, so a ranking of metals is the calculation's, and may not hold in real contacts. The 25 electron barriers that were calculated at 0.6 eV or less, with 1.5 eV or more for holes, were 0.5 eV too low on average. About a fifth of the library was added after this comparison: most of its magnets, ordered alloys and semimetals, every crystal of over 24 atoms, and those with Pr, Nd or a noble gas. Eleven electron barriers with those metals, seven of them Cr's, were then 0.77 eV off, or 0.43 without Cr on BN, which was 2.2 eV too low. Three more were stopped unfinished.", "properties": {"electron barrier": {"bar": "missed, with an error in a change of substrate of 0.63 eV, against a bar of 0.40 and 1.31 for predicting no change", "least_change_taken_as_resolved": "0.65 eV"}, "hole barrier": {"bar": "missed, with an error in a change of substrate of 0.80 eV, against a bar of 0.40 and 1.71 for predicting no change", "least_change_taken_as_resolved": "0.8 eV"}}, "failed": {"a barrier's change between two metals on one substrate": "an error of 0.44 eV, against a bar of 0.40 and 0.38 for predicting no change", "work of separation": "an error in a change of 1.04 J/m², against a bar of 0.45 and 0.54 for predicting no change"}}, "known_limit": "Against measurements of liquid metals on crystals with a gap, this method's works of separation did worse than predicting no change. They are those of ideal, clean faces, and can be many times the measured ones, above all on diamond, SiC and nitrides.", "warnings": ["Nothing tests how far the two crystals would react in time, or whether this interface could be grown. Other faces, endings or oxygen contents can give very different values."], "caution": "Some of these results are doubtful; see the notes after them.", "substrate": {"formula": "SrTiO3", "space_group": "Pm-3m", "lattice_lengths_A": [3.902, 3.902, 3.902], "face": "(110)", "cells_in_the_ending": 1, "outer_planes_before_relaxing": "O, SrTiO at 1.4 Å, O₂ at 2.8 Å (the cut goes through a plane of O₂, and leaves it partly filled, with O)", "on_the_relaxed_bare_face": "each element's outermost atom lies at a depth of 0.0 Å for O, 1.0 Å for Ti and 1.0 Å for Sr", "hse06_gap_eV": 3.34, "r2scan_rvv10_gap_without_spin_orbit_coupling_eV": 2.27, "spin_orbit_coupling_included": true, "bare_ionisation_energy_eV": 7.16, "bare_electron_affinity_eV": 3.83}, "film": {"formula": "SrSn", "space_group": "Cmcm", "lattice_lengths_A": [5.071, 12.067, 4.5], "face": "(111)", "cells_in_the_ending": 1, "outer_planes_before_relaxing": "SrSn, SrSn at 1.0 Å", "on_the_relaxed_bare_face": "each element's outermost atom lies at a depth of 0.0 Å for Sn and 0.1 Å for Sr", "note": "The lattice lengths are the unstrained crystal's, and the bare levels the strained film's.", "bare_work_function_eV": 3.45}, "fit": "1 cell of SrSn(111) on 2 of SrTiO₃(110), with [10-1] along [1-11], in 43.1 Å² and 86 atoms; the film is strained by +3.8% and −2.3% in the plane and −0.3% along its normal", "values": {"electron_barrier_eV": 0.09, "hole_barrier_eV": 3.25, "work_of_separation_J_per_m2": 1.39, "shortest_distance_across_A": 2.48, "interface_dipole_eV": -0.46}, "standard_errors": {"electron_barrier_eV": 0.2, "hole_barrier_eV": 0.2, "interface_dipole_eV": 0.2}, "definitions": {"electron_barrier_eV": "The substrate's conduction edge less the Fermi level.", "hole_barrier_eV": "The Fermi level less the substrate's valence edge.", "work_of_separation_J_per_m2": "The energy to part the interface into two relaxed slabs, with the film still strained.", "shortest_distance_across_A": "The shortest distance between an atom of the substrate and one of the film.", "interface_dipole_eV": "How far joining raises the film's levels against the substrate's, from where a common vacuum level puts them.", "standard_errors": "Rough allowances for tied endings, a field in a slab, charge in r²SCAN's bands or a semimetal's gap on the k-mesh. They aren't statistical, and leave out the method's own error."}, "search": ["the learned potential PET-MAD, with D3's dispersion, relaxed 32 placings, and has a work of separation of 1.45 J/m² for this one", "SrTiO₃ ends, before relaxing and in one cell of its face, in O, SrTiO at 1.4 Å, O₂ at 2.8 Å (the cut goes through a plane of O₂, and leaves it partly filled, with O)", "SrSn ends, before relaxing and in one cell of its face, in SrSn, SrSn at 1.0 Å"], "other_endings": [], "bonding": "shortest distance across 2.48 Å (Sr–O, the film's atom first); contacts within 1.17 times their covalent radii and 0.7 Å of both atoms' shortest: Sr–O 11.6 per nm² at 2.48–2.75 Å, Sn–Ti 2.3 per nm² at 3.36 Å, Sn–Sr 2.3 per nm² at 3.50 Å", "structure": {"cell_A": [[3.902, 5.518, 0.0], [-3.902, 5.518, 0.0], [0.0, 0.0, 44.8]], "symbols": "O Sr Ti O O O Sr Ti O O O Sr Ti O O O Sr Ti O O O Sr Ti O O O Sr Ti O O O Sr Ti O O O Sr Ti O O O Sr Ti O O O Sr Ti O O O Sr Ti O O O Sr Ti O O O Sr Ti O O O Sr Ti O O Sn Sr Sr Sn Sn Sr Sr Sn Sn Sr Sr Sn Sn Sr Sr Sn", "substrate_atoms": 70, "positions_from_the_learned_potential_A": [[1.95, 4.44, 6.98], [0.0, 0.07, 8.07], [1.95, 3.03, 8.01], [0.0, 2.6, 7.89], [-1.95, 6.72, 9.3], [1.95, 3.96, 9.56], [0.0, 2.79, 10.84], [-1.95, 5.58, 10.79], [0.0, 11.02, 10.8], [1.95, 4.14, 12.18], [-1.95, 6.9, 12.18], [0.0, 0.0, 13.56], [1.95, 2.76, 13.56], [-0.0, 2.76, 13.56], [-1.95, 6.9, 14.94], [1.95, 4.14, 14.94], [-0.0, 2.76, 16.32], [-1.95, 5.52, 16.32], [0.0, 0.0, 16.32], [1.95, 4.14, 17.7], [-1.95, 6.9, 17.7], [0.0, 0.0, 19.08], [1.95, 2.76, 19.08], [-0.0, 2.76, 19.08], [-1.92, 6.92, 20.52], [1.97, 4.16, 20.46], [0.01, 2.77, 21.79], [-1.96, 5.56, 21.83], [-0.0, 0.06, 21.85], [2.08, 3.99, 23.16], [-1.87, 6.74, 23.34], [3.85, 5.53, 24.46], [1.88, 2.83, 24.64], [0.01, 2.63, 24.4], [1.85, 4.19, 25.86], [-1.95, 4.44, 6.98], [0.0, 5.59, 8.07], [-1.95, 3.03, 8.01], [0.0, 8.12, 7.89], [1.95, 6.72, 9.3], [-1.95, 3.96, 9.56], [0.0, 8.31, 10.84], [1.95, 5.58, 10.79], [0.0, 5.5, 10.8], [-1.95, 4.14, 12.18], [1.95, 6.9, 12.18], [-0.0, 5.52, 13.56], [1.95, 8.28, 13.56], [-0.0, 8.28, 13.56], [1.95, 6.9, 14.94], [-1.95, 4.14, 14.94], [-0.0, 8.28, 16.32], [1.95, 5.52, 16.32], [-0.0, 5.52, 16.32], [-1.95, 4.14, 17.7], [1.95, 6.9, 17.7], [-0.0, 5.52, 19.08], [1.95, 8.28, 19.08], [-0.0, 8.28, 19.08], [1.92, 6.92, 20.55], [-1.97, 4.14, 20.48], [-0.01, 8.28, 21.78], [1.95, 5.51, 21.83], [0.0, 5.41, 21.89], [-2.08, 4.05, 23.22], [1.88, 6.71, 23.43], [-0.04, 5.51, 24.51], [-1.95, 2.83, 24.54], [0.03, 8.1, 24.89], [-1.7, 3.84, 26.04], [-1.13, 6.13, 37.82], [0.33, 9.31, 37.66], [0.27, 2.88, 37.0], [1.61, 6.1, 36.87], [1.47, 8.08, 34.65], [-1.06, 5.8, 34.43], [2.75, 4.81, 33.74], [0.27, 2.49, 33.54], [0.06, 4.51, 31.37], [1.48, 7.7, 31.2], [-2.48, 6.72, 30.62], [2.78, 4.41, 30.31], [2.74, 6.48, 28.2], [0.15, 4.07, 27.73], [0.11, 8.79, 27.27], [-2.33, 6.51, 27.36]], "relaxed_positions_A": [[1.95, 4.44, 6.98], [0.0, 0.07, 8.07], [1.95, 3.03, 8.01], [0.0, 2.6, 7.89], [-1.95, 6.72, 9.3], [1.95, 3.96, 9.56], [0.0, 2.79, 10.84], [-1.95, 5.58, 10.79], [0.0, 11.02, 10.8], [1.95, 4.14, 12.18], [-1.95, 6.9, 12.18], [0.0, 0.0, 13.56], [1.95, 2.76, 13.56], [0.0, 2.76, 13.56], [-1.95, 6.9, 14.94], [1.95, 4.14, 14.94], [0.0, 2.76, 16.32], [-1.95, 5.52, 16.32], [0.0, 0.0, 16.32], [1.95, 4.14, 17.7], [-1.95, 6.9, 17.7], [0.0, 0.0, 19.08], [1.95, 2.76, 19.08], [0.0, 2.76, 19.08], [-1.92, 6.93, 20.53], [1.97, 4.16, 20.46], [0.01, 2.77, 21.78], [-1.96, 5.55, 21.83], [-0.0, 0.06, 21.86], [2.08, 3.96, 23.15], [-1.88, 6.71, 23.36], [3.86, 5.52, 24.46], [1.89, 2.83, 24.63], [0.01, 2.62, 24.39], [1.84, 4.18, 25.86], [-1.95, 4.44, 6.98], [0.0, 5.59, 8.07], [-1.95, 3.03, 8.01], [0.0, 8.12, 7.89], [1.95, 6.72, 9.3], [-1.95, 3.96, 9.56], [0.0, 8.31, 10.84], [1.95, 5.58, 10.79], [0.0, 5.5, 10.8], [-1.95, 4.14, 12.18], [1.95, 6.9, 12.18], [0.0, 5.52, 13.56], [1.95, 8.28, 13.56], [0.0, 8.28, 13.56], [1.95, 6.9, 14.94], [-1.95, 4.14, 14.94], [0.0, 8.28, 16.32], [1.95, 5.52, 16.32], [0.0, 5.52, 16.32], [-1.95, 4.14, 17.7], [1.95, 6.9, 17.7], [0.0, 5.52, 19.08], [1.95, 8.28, 19.08], [0.0, 8.28, 19.08], [1.92, 6.92, 20.55], [-1.97, 4.15, 20.48], [-0.01, 8.26, 21.78], [1.95, 5.5, 21.83], [0.0, 5.41, 21.89], [-2.09, 4.03, 23.22], [1.88, 6.67, 23.46], [-0.06, 5.48, 24.5], [-1.95, 2.81, 24.54], [0.02, 8.09, 24.9], [-1.7, 3.81, 26.04], [-1.06, 6.18, 37.9], [0.4, 9.36, 37.74], [0.33, 2.93, 37.08], [1.67, 6.15, 36.95], [1.53, 8.13, 34.73], [-1.0, 5.85, 34.51], [2.82, 4.86, 33.83], [0.33, 2.54, 33.63], [0.11, 4.53, 31.45], [1.52, 7.74, 31.28], [-2.44, 6.77, 30.65], [2.81, 4.44, 30.37], [2.77, 6.52, 28.29], [0.16, 4.1, 27.74], [0.12, 8.8, 27.28], [-2.33, 6.5, 27.41]], "largest_force_eV_per_A": 0.022}, "notes_on_the_results": {"warnings": ["SrTiO₃'s bare levels, and so the dipole, are those of its partly filled plane, and may be far from a real surface's. So may the line-up, where the crystals hardly bond.", "The Fermi level has reached r²SCAN's own conduction band, whose carriers hold it back, so the barriers are less sure. The edges are read just behind the relaxed atoms."]}, "run_times": ["structure search with the learned potential PET-MAD and D3 (86 atoms): 207 s on 16 vCPUs (AMD EPYC).", "r²SCAN+rVV10 potentials and edges of a bulk crystal in our DFT code (5 atoms): 4 s on 16 vCPUs (AMD EPYC).", "HSE06 band edges of a bulk crystal in our DFT code (5 atoms): 5 s on 16 vCPUs (Intel Xeon).", "r²SCAN+rVV10 relaxation of a slab in our DFT code, 3 runs (16 to 86 atoms): 23 to 364 s each on 16 vCPUs (AMD EPYC).", "r²SCAN+rVV10 single point of a slab in our DFT code, 3 runs (16 to 86 atoms): 21 to 204 s each on 16 vCPUs (AMD EPYC, Intel Xeon)."]}